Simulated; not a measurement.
{"formula": "K2IrTe3O12", "space_group": "C2/m", "property": "orbital make-up of the electronic states", "method": {"name": "r²SCAN, with Löwdin's projections of the states", "program": "our DFT code", "known_error": "In our tests on 61 crystals, our DFT code and VASP agreed within 0.05 eV on a centre and 1 point on a share nine times in ten, but another choice of orbitals often changes a share by 10 to 60% of itself, and typically moves a centre by 0.1 eV, or by 0.3 for an early metal's d and 0.7 for a metal's p."}, "notes": ["Our DFT code projects the states on free atoms' orbitals, made orthogonal by Löwdin's method, and our own script averages over energy, so counts and shares are approximate.", "A shell's centre is the mean energy of the middle 80% of its filled states, over all its element's atoms, and its marks are the means around their 10% and 90% points. Its count includes its share of the bonds, so a formally empty shell has one too.", "What a shell has below the lowest energy that is counted, as in the 2s bands of N, O and F, is left out, so its count can be short.", "Energies are from the valence-band top, and states are counted down to −12 eV, or −17 for K 3p and Te 5s. A shell may have gaps between its marks, so its centre is a mean and needn't be a level. Weight in a distant band can pull a mark far out, and the centre too.", "The shares of the highest filled and the lowest empty state are means over any states that are degenerate with them. Those within 0.3 eV can differ, since a flatter band nearby can outweigh that state.", "The rest of the states lies in shells that aren't named, such as most elements' outer s, or in no orbital, as between the atoms. Most metals' empty p shells aren't projected on, so their neighbours' counts and shares take in part of that weight.", "These states are calculated without spin–orbit coupling, which would split Ir 5d and Te 5p.", "The remaining notes are on the crystal's structure and ground state.", "The magnetic orders were compared without spin–orbit coupling, which is strong on Ir, and can change which is lowest.", "r²SCAN can choose the wrong magnetic order, or give one to a crystal that really has none."], "caution": "The crystal's structure or ground state is in some doubt; see the notes after the results.", "values": {"filled_shells": {"K 3p": {"electrons_per_atom": 6.0, "centre_eV": -13.08, "lower_mark_eV": -13.1, "upper_mark_eV": -13.0}, "Ir 5d": {"electrons_per_atom": 6.5, "centre_eV": -3.51, "lower_mark_eV": -7.5, "upper_mark_eV": -0.4}, "Te 5s": {"electrons_per_atom": 0.7, "centre_eV": -11.37, "lower_mark_eV": -12.9, "upper_mark_eV": -5.2}, "Te 5p": {"electrons_per_atom": 1.2, "centre_eV": -7.35, "lower_mark_eV": -9.4, "upper_mark_eV": -4.1}, "O 2p": {"electrons_per_atom": 4.9, "centre_eV": -4.13, "lower_mark_eV": -7.6, "upper_mark_eV": -2.2}}, "shares_within_0.3_eV_of_the_valence_band_top_percent": {"Ir 5d": 52, "O 2p": 44, "Te 5p": 1, "Te 5s": 1, "the rest": 2}, "shares_within_0.3_eV_of_the_conduction_band_bottom_percent": {"Ir 5d": 58, "O 2p": 37, "Te 5p": 2, "Te 5s": 1, "the rest": 3}, "shares_of_the_highest_filled_state_percent": {"Ir 5d": 52, "O 2p": 45, "the rest": 2}, "shares_of_the_lowest_empty_state_percent": {"Ir 5d": 58, "O 2p": 35, "Te 5p": 3, "Te 5s": 1, "the rest": 3}}, "structure": {"cell": {"a": 12.1, "b": 7.203, "c": 7.063, "beta": 123.39}, "sites": [["K", "4i", 0.364, 0, 0.6117], ["Ir", "2a", 0, 0, 0], ["Te", "2c", 0, 0, 0.5], ["Te", "4e", 0.25, 0.25, 0], ["O", "4i", 0.0813, 0, 0.3381], ["O", "4i", 0.3229, 0, 0.0631], ["O", "8j", 0.1213, 0.1992, 0.6825], ["O", "8j", 0.1328, 0.1969, 0.0937]], "relaxed_in": "r²SCAN", "starting_structure": "a guess, made by putting other elements into another crystal's structure, and relaxing or resizing it with learned potentials"}, "ground_state": {"method": "r²SCAN", "program": "our DFT code", "energy_above_hull_meV_per_atom": 0, "magnetic_order": "antiferromagnetic"}, "notes_on_the_results": {"notes": ["The highest energy at which K 3p holds most of the states is −13.00 eV, with no empty range between that and the next filled states.", "The remaining notes are on the crystal's structure and ground state.", "The crystal's relaxation began in space group R-3m with 18 atoms in the primitive cell, and didn't keep that symmetry.", "The ground state's band edges weren't searched for again with spin–orbit coupling, so its gap with that may be too wide.", "Without a U, the gap in r²SCAN of a compound with moments on an open d shell can be several times too narrow."]}, "run_times": {"this_property": ["Our DFT code, r²SCAN single point with density of states (36 atoms, 48 k-points, 384-point k-mesh for the density of states, spin-polarised): 5.8 min on 16 vCPUs (Intel Xeon)."]}}